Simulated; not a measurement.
{"series": "Sn at the Σ3 (112)[1-10] symmetric tilt boundary of bcc metals", "what_changes": "the host", "about": "These values are gathered from the members' own records, and the series may have further members that aren't given here. A pair of members is compared in the methods that have both. The methods disagree on it if two put it in opposite orders, each by more than any stated margin, and it's otherwise too close to tell if one is within that margin. Signs are counted likewise. A percentage is null where the mean size is within the margin. Agreement between methods doesn't show that they're right.", "quantities": [{"quantity": "segregation energy, in eV: the guest's lowest form at the boundary less its lowest in the bulk, so negative where it's bound", "methods_and_checks": ["r²SCAN relaxations, from a learned potential's search, with the other methods as single points on those structures, scaled to their own lattices. They're at 0 K, with one guest in a small periodic cell. In our tests on 14 cases in metals, twice the area moved the lowest segregation energy by 0.04 eV on average (6% of the mean size, and at most 0.20 eV), and the change in the work of separation by 0.05 eV on average (5% of the mean size, and at most 0.39 eV). Harder searches on other potentials found a form over 0.05 eV lower, in the bulk or at the boundary, in none of 40 random cases, and on the faces in 1 of 40. This sort missed its lab check, of segregation energies in metals. Differences between guests' enthalpies in one metal were off by 0.43 eV, or 139% of their measured size. The median of three of our higher-energy boundaries stood for a polycrystal. Ours is the lowest site's energy at 0 K, while a measurement is made hot, and averages over many sites."], "members": [{"member": "Mo", "r²SCAN": -0.26, "PBEsol": -0.24, "RPBE": -0.25}, {"member": "W", "r²SCAN": -0.46, "PBEsol": -0.41, "RPBE": -0.42}], "agreement": {"margin": 0.05, "all methods": {"on_each_member's_sign": {"agree": 2, "disagree": 0}, "on_each_pair's_order": {"agree": 1, "disagree": 0}}, "PBEsol against r²SCAN": {"on_each_member's_sign": {"agree": 2, "disagree": 0}, "on_each_pair's_order": {"agree": 1, "disagree": 0}, "mean_difference": 0.035, "mean_absolute_difference_as_percent_of_the_mean_size": 9.7, "mean_absolute_difference_in_changes_between_members_as_percent_of_their_mean_size": 15.0}, "RPBE against r²SCAN": {"on_each_member's_sign": {"agree": 2, "disagree": 0}, "on_each_pair's_order": {"agree": 1, "disagree": 0}, "mean_difference": 0.025, "mean_absolute_difference_as_percent_of_the_mean_size": 6.9, "mean_absolute_difference_in_changes_between_members_as_percent_of_their_mean_size": 15.0}}}, {"quantity": "change in the ideal work of separation, in eV for each guest, when the boundary is parted into two free faces, with the guest in its lowest form on or just under either face", "methods_and_checks": ["r²SCAN relaxations, from a learned potential's search, with the other methods as single points on those structures, scaled to their own lattices. They're at 0 K, with one guest in a small periodic cell. In our tests on 14 cases in metals, twice the area moved the lowest segregation energy by 0.04 eV on average (6% of the mean size, and at most 0.20 eV), and the change in the work of separation by 0.05 eV on average (5% of the mean size, and at most 0.39 eV). Harder searches on other potentials found a form over 0.05 eV lower, in the bulk or at the boundary, in none of 40 random cases, and on the faces in 1 of 40. This sort passed its lab check, of the sign of a guest's effect on cohesion in metals. Most of those measurements are loose, and the size of the change is unchecked."], "members": [{"member": "Mo", "r²SCAN": -2.34, "PBEsol": -2.31, "RPBE": -2.25}, {"member": "W", "r²SCAN": -3.1, "PBEsol": -3.01, "RPBE": -3.0}], "agreement": {"margin": 0.05, "all methods": {"on_each_member's_sign": {"agree": 2, "disagree": 0}, "on_each_pair's_order": {"agree": 1, "disagree": 0}}, "PBEsol against r²SCAN": {"on_each_member's_sign": {"agree": 2, "disagree": 0}, "on_each_pair's_order": {"agree": 1, "disagree": 0}, "mean_difference": 0.06, "mean_absolute_difference_as_percent_of_the_mean_size": 2.2, "mean_absolute_difference_in_changes_between_members_as_percent_of_their_mean_size": 7.9}, "RPBE against r²SCAN": {"on_each_member's_sign": {"agree": 2, "disagree": 0}, "on_each_pair's_order": {"agree": 1, "disagree": 0}, "mean_difference": 0.095, "mean_absolute_difference_as_percent_of_the_mean_size": 3.5, "mean_absolute_difference_in_changes_between_members_as_percent_of_their_mean_size": 1.3}}}]}